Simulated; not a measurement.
{"formula": "YScPd", "space_group": "Pnma", "property": "plasma frequency and Fermi velocity", "method": {"name": "r²SCAN", "program": "Our DFT code and BoltzTraP2 26.3.1", "known_error": "In our tests on 28 metals, its plasma frequencies missed the measured ones by 13% in the median and were mostly too high, most of all in the magnets Fe and FeSn, at 1.7 and 2.6 times the measured."}, "notes": ["BoltzTraP2 interpolated the bands from 882 irreducible k-points. The sums over the Fermi surface are at 300 K, without spin–orbit coupling. The plasma frequency is Drude's, unscreened. All electrons are taken to have one mean free path λ, which isn't calculated. Correlations that make electrons heavier are left out."], "values": {"plasma_frequency_eV": 2.18, "rms_fermi_velocity_1e5_m_per_s": 2.0, "resistivity_times_mean_free_path_1e-16_ohm_m2": 22.4, "lowest_plasma_frequency_eV": 1.72, "highest_plasma_frequency_eV": 2.69, "resistivity_times_mean_free_path_along_best_axis_1e-16_ohm_m2": 15.7, "resistivity_times_mean_free_path_along_worst_axis_1e-16_ohm_m2": 31.2}, "structure": {"cell": {"a": 6.956, "b": 4.712, "c": 8.386}, "sites": [["Y", "4c", 0.0207, 0.25, 0.1762], ["Sc", "4c", 0.1387, 0.25, 0.5765], ["Pd", "4c", 0.2568, 0.25, 0.903]], "relaxed_in": "r²SCAN", "starting_structure": "a guess, made by putting other elements into another crystal's structure, and relaxing or resizing it with learned potentials"}, "ground_state": {"method": "r²SCAN", "program": "our DFT code", "energy_above_hull_meV_per_atom": 0, "magnetic_order": "none"}, "notes_on_the_results": {"notes": ["The plasma frequency is 2.69 eV along b, 2.01 along c and 1.72 along a, with a root mean square of 2.18. On their own k-mesh, these sums have 1.04 states per eV and atom at the Fermi level.", "The resistivity times λ is 15.7 × 10⁻¹⁶ Ω m² along b, 26.1 along c and 31.2 along a, with a harmonic mean of 22.4.", "The remaining notes are on the crystal's structure and ground state.", "An estimate puts this formula's other structure higher. It rests on a stored DFT result in VASP's r²SCAN, shifted by a fit to the scale of our DFT code's r²SCAN. Only the shift depends on a structure that a learned potential relaxed."]}, "run_times": {"this_property": ["Our DFT code, r²SCAN single point with band energies, 7 runs (12 atoms, 168 k-points): from 11 s (bands at 60 k-points) to 45 s (bands at 882 k-points) on 16 vCPUs (AMD EPYC), summing to 2.8 min.", "BoltzTraP2, band interpolation and Boltzmann transport, 4 runs (12 atoms, 9 bands): from 3 s (60 irreducible k-points) to 7 s (882 irreducible k-points) on 4 vCPUs (AMD EPYC), summing to 17 s.", "Together these used 45 vCPU-minutes."]}}